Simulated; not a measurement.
{"reaction": "SiHF3 + H2 → SiH2F2 + HF", "what": "Hydrogenolysis in the gas: one H of H2 takes the place of F on Si, and that leaves with the other.", "about": "One reaction of two uncharged molecules in the gas. The first is a precursor for atomic layer or chemical vapour deposition, a fragment of one or the product of its earlier exchanges, and the other a co-reactant, etchant, by-product or radical that it may meet. Such reactions run where doses overlap, and are only analogues of those on a surface. The reaction was listed by rule, so the same pair may react faster in another way, and its molecules may never have been made. Each is taken as a monomer, though some, such as BH3 and many of Al's, dimerise. Formulas show which atoms are joined, and no multiple bonds.", "method": {"program": "PySCF 2.15.1, in Gaussian basis sets with density fitting. Elements beyond Kr have scalar-relativistic core potentials, and lighter ones no relativity.", "search": "The learned potential OrbMol-v2 searched each molecule's shapes, conformers and spins. It sought the path from random guesses with the bonds half made, and by drawing the free molecules together, and followed each saddle down on both sides. Isomers of one complex are taken to interconvert freely.", "structures": "The lowest few forms of each molecule and the lowest path's saddles were relaxed in ωB97X-D3(BJ), in def2-TZVP with def2-SVP on C and H. So were that path's intermediates, and the reactants' complex and the deepest one where the potential binds them by over 34 kJ/mol, in one whole spin. That functional also gave the harmonic vibrations (by finite differences), the dipoles, the Mayer bond orders and the Hirshfeld charges, whose free atoms are spherical, spin-restricted Hartree–Fock ones.", "energies": "Single points on those structures in def2-TZVPD, with no counterpoise correction. ωB97M-V is the main method, and each molecule has the spin that is lowest in it. Open shells are unrestricted, and so is a singlet saddle, pair's complex or molecule with a partly filled d shell, where ωB97X-D3(BJ) finds that lower. Those states were tested for stability only in that functional, from which the others start. The d⁰ molecules of Cr, Ru and Os were tested too, unless a doubt says otherwise, but are taken as open shells only where all four functionals prefer that by 8 kJ/mol or more, since exact exchange favours it. Other singlet molecules are restricted and untested. r²SCAN has no exact exchange, and usually puts barriers too low. Spin–orbit coupling is left out, but for the levels of free O, OH and halogen atoms, which are from separate first-order PBE0 runs in our DFT code.", "CCSD(T)": "On restricted Hartree–Fock orbitals with a frozen core, in def2-TZVPP, plus MP2's change on going to def2-QZVPP. It isn't extrapolated to a complete basis. Transition metals' outer s and p shells, and the d shells of Ga to Br and In to I, are correlated in these valence bases with no counterpoise correction, which overbinds their saddles and complexes (by up to 26 kJ/mol, or 39%, in a few tests in MP2).", "thermal_terms": "Ideal gases at 1 bar, of rigid rotors with unscaled harmonic vibrations, each in one conformer. The entropy of modes under about 100 cm⁻¹ is damped by Grimme's formula. All the methods share these terms.", "rates": "Transition-state theory from the free reactants over each saddle, with Eckart's tunnelling. That is in series with their meeting, as hard spheres 5 Å across, and with the products' parting, by detailed balance with such a meeting (or for a single product, with its falling apart at kT/h). They're forward rates, in the limit of high pressure, with any complex in a steady state. An error of 10 kJ/mol changes one eightfold at 300 °C. The shared entropies' error can be tenfold too, and isn't in the spread."}, "known_errors": ["Against measurements on small molecules, ωB97M-V missed three of our five marks. Its reaction enthalpies are off by 7 kJ/mol on average (8%) in 27 cases with no transition metal, which passed, and by 20 (24%) in 14 with one, which missed. Its 16 rates of abstraction are off threefold on average, which passed. Its 12 other rates are off twentyfold, and their changes between like cases by 106%, which missed. The worst are its only two of transition metals: Ti(NMe2)4 with NH3 is ten million times too slow, for no known reason, and Fe(CO)4 with H2, which changes spin, 20,000 times too fast. Its 20 activation energies are off by 7 kJ/mol (42%), which missed. In that order CCSD(T), which lacks that Ti case, is off by 6%, 16%, elevenfold, eightfold and 21%. Four more cases have no calculated rate. Nearly all the rates are of silanes and germanes, and none is of Mo, W, Ru, Rh or Ir, nor of an exchange between centres, a silylation, an addition to an oxo or a transfer of O.", "In 47 random cases with a rate, most of them small, a separate search from other random starts gave one over ten times higher in 1 (2%), by 300,000 times, and over ten times lower in 2.", "DFT refines only the potential's lowest saddle for a stage, unless that fails. "], "molecules": {"SiHF3": {"spin": "singlet", "reacting_bonds": ["Si–F 1.58 Å, order 1.16"], "charges_e": ["Si +0.61"], "dipole_D": 1.33, "symmetry_number": 3}, "H2": {"spin": "singlet", "reacting_bonds": ["H–H 0.76 Å, order 1.00"], "dipole_D": 0.0, "symmetry_number": 2}, "SiH2F2": {"spin": "singlet", "reacting_bonds": ["Si–H 1.47 Å, order 0.95"], "charges_e": ["Si +0.53"], "dipole_D": 1.51, "symmetry_number": 2}, "HF": {"spin": "singlet", "reacting_bonds": ["H–F 0.93 Å, order 0.97"], "dipole_D": 1.9, "symmetry_number": 1}}, "reaction_enthalpy_at_298_K_kJ_mol": {"ωB97M-V": 148.3, "PW6B95-D3(BJ)": 148.1, "PBE0-D3(BJ)": 140.2, "r²SCAN-D4": 156.9, "CCSD(T)": 149.4, "range": "16.7 kJ/mol, 11% of their mean size", "signs": "agree"}, "of_which_zero_point_kJ_mol": 11.3, "reaction_entropy_at_298_K_J_mol_K": 27.5, "ωB97M-V_reaction_free_energy_at_1_bar_kJ_mol": {"100 °C": 138.2, "200 °C": 135.7, "300 °C": 133.5, "400 °C": 131.4}, "paths": [{"whole_spin": "singlet", "tries": 192, "path": "The lowest found. A lower one may exist.", "stages": [{"saddle_between": "the reactants' complex and the products' complex, by descents in DFT", "imaginary_mode_cm-1": "1054i", "enthalpy_over_the_free_reactants_at_298_K_kJ_mol": {"ωB97M-V": 253.7, "PW6B95-D3(BJ)": 253.1, "PBE0-D3(BJ)": 240.5, "r²SCAN-D4": 243.9, "CCSD(T)": 269.2, "range": "28.7 kJ/mol, 11% of their mean size", "signs": "agree"}, "of_which_zero_point_kJ_mol": 11.8, "entropy_at_298_K_J_mol_K": -103.8, "parting": ["Si–F 1.90 Å, order 0.57", "H–H 0.99 Å, order 0.42"], "forming": ["Si–H 1.67 Å, order 0.53", "H–F 1.19 Å, order 0.38"], "other_bonds_between_the_two": ["Si–H 1.77 Å, order 0.20"], "charge_on_the_first_reactants_atoms_e": -0.11, "structure_Å": "F 0.00 0.00 0.00; Si 1.07 1.19 0.15; H 2.30 0.53 -0.28; F 2.12 2.47 1.10; F 0.45 2.32 -0.75; H 0.53 1.28 1.73; H 1.26 1.95 1.74"}]}], "rates": {"°C": [100, 200, 300, 400], "log10_rate_constant_cm3_per_molecule_and_s": {"ωB97M-V": [-47.0, -39.5, -34.6, -31.1], "PW6B95-D3(BJ)": [-46.9, -39.4, -34.5, -31.1], "PBE0-D3(BJ)": [-45.2, -38.1, -33.4, -30.1], "r²SCAN-D4": [-45.6, -38.4, -33.7, -30.4], "CCSD(T)": [-49.2, -41.2, -36.0, -32.3], "range": [4.0, 3.1, 2.6, 2.2]}, "ωB97M-V_log10_chance_per_collision": [-38.2, -30.8, -25.9, -22.4], "ωB97M-V_limited_at_300_°C_by": "a saddle", "ωB97M-V_tunnelling_factor_at_the_highest_saddle": [2.2, 1.6, 1.4, 1.3]}, "run_times": ["search over shapes, conformers and spins, with the learned potential OrbMol-v2, 4 runs (2 to 5 atoms): 12 to 14 s each on 4 vCPUs (AMD EPYC, Intel Xeon).", "ωB97X-D3(BJ) relaxations and vibrations, and single points in four functionals, in PySCF, 4 runs (2 to 5 atoms): 8 to 61 s each on 4 vCPUs (AMD EPYC).", "search for a reaction's path, with the learned potential OrbMol-v2, 2 runs (7 atoms): 170 to 237 s each on 16 vCPUs (AMD EPYC).", "ωB97X-D3(BJ) saddle search and vibrations, and single points in four functionals, in PySCF (7 atoms): 535 s on 4 vCPUs (Intel Xeon).", "CCSD(T) in a triple-zeta basis, and MP2 in that and a quadruple-zeta one, in PySCF (7 atoms): 69 s on 8 vCPUs (AMD EPYC).", "CCSD(T) in a triple-zeta basis, and MP2 in that and a quadruple-zeta one, in PySCF, 4 runs (2 to 5 atoms): 4 to 62 s each on 4 vCPUs (AMD EPYC)."]}